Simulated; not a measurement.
{"material": "Pm-3m Ca₃BiN(100) on C2/m Y₂Si₂O₇(010)", "family": "junctions of semiconductors and insulators", "design": {"substrate": "Y2Si2O7", "film": "Ca3BiN", "fit": 1}, "method": "One abrupt interface between two stoichiometric slabs in vacuum, at 0 K, with the film strained to the substrate. Indices are on the axes of each space group's standard setting. Each crystal was relaxed beforehand in r²SCAN+rVV10 in VASP. The learned potential PET-MAD ranked its faces and endings, and with D3 chose the arrangement, and but for magnetic metals and some other magnets set the film's thinning and inner displacements and each slab's far face, which DFT holds as they are. r²SCAN+rVV10 in our DFT code (PAW, 480 eV, dipole correction) relaxed up to 6 Å on each side of the interface, and the same atoms of each slab alone, for up to three pairs of endings. The values are those of the pair with the highest work of separation less the cost of its two cuts, which is the potential's less what the bare slabs gain in DFT. Band edges are those of the unstrained bulk crystals in HSE06, plus any spin–orbit shift, lined up by the atoms' potentials in each slab's middle, and followed to the interface along any field there. The spin–orbit shifts of Ca₃BiN are HSE06's own, on that build. They're how far the whole zone's edges move, against the mean potential, when the coupling is turned on. The spin–orbit shifts of Y₂Si₂O₇ are from r²SCAN in VASP.", "check_against_measurements": {"summary": "The valence offsets were compared with published measurements on 103 pairs, whatever face was measured, and the conduction offsets on 40, many of them derived from measured gaps. They were 0.91 and 0.93 eV off (root mean square). Half of the valence offsets were within 0.38 eV, but 19 missed by over 1 eV, and the worst by 3.9 eV. Sorted afterwards, those with a face that is said to be made neutral by a partly filled plane, or with a warning of a field, did no better than predicting no change, and those with a gap of over 6 eV were about 1.2 eV off. The work and the dipole are unchecked. About a fifth of the library was added after this comparison: most of its magnets, ordered alloys and semimetals, every crystal of over 24 atoms, and those with Pr, Nd or a noble gas.", "properties": {"valence offset": {"bar": "missed, with a mean error in a change of 0.92 eV, against a bar of 0.35 and 1.76 for predicting no change", "least_change_taken_as_resolved": "0.95 eV"}, "conduction offset": {"bar": "missed, with a mean error in a change of 0.70 eV, against a bar of 0.35 and 1.42 for predicting no change", "least_change_taken_as_resolved": "0.95 eV"}}}, "warnings": ["Nothing tests how far the two crystals would react in time, or whether this interface could be grown. Other faces, endings or oxygen contents can give very different values."], "caution": "Some of these results are doubtful; see the notes after them.", "substrate": {"formula": "Y2Si2O7", "space_group": "C2/m", "lattice_lengths_A": [6.876, 8.965, 4.718], "face": "(010)", "cells_in_the_ending": 1, "outer_planes_before_relaxing": "Y, O₂ at 0.4 Å, Si₂O₃ at 1.7 Å", "on_the_relaxed_bare_face": "each element's outermost atom lies at a depth of 0.0 Å for Y, 0.1 Å for O and 1.4 Å for Si", "hse06_gap_eV": 6.62, "r2scan_rvv10_gap_without_spin_orbit_coupling_eV": 5.37, "spin_orbit_coupling_included": true, "bare_ionisation_energy_eV": 6.27, "bare_electron_affinity_eV": -0.35}, "film": {"formula": "Ca3BiN", "space_group": "Pm-3m", "lattice_lengths_A": [4.877, 4.877, 4.877], "face": "(100)", "cells_in_the_ending": 2, "outer_planes_before_relaxing": "Ca₂N, Ca₂Bi₂ at 2.4 Å", "on_the_relaxed_bare_face": "each element's outermost atom lies at a depth of 0.0 Å for Ca, 0.1 Å for N and 2.3 Å for Bi", "note": "The lattice lengths are the unstrained crystal's, and the bare levels the strained film's.", "hse06_gap_eV": 0.6, "r2scan_rvv10_gap_without_spin_orbit_coupling_eV": 0.7, "spin_orbit_coupling_included": true, "bare_ionisation_energy_eV": 1.98, "bare_electron_affinity_eV": 1.38}, "fit": "4 cells of Ca₃BiN(100) on 3 of Y₂Si₂O₇(010), with [001] along [001], in 95.3 Å² and 265 atoms; the film is strained by +3.8% and −3.5% in the plane and +0.2% along its normal", "values": {"valence_offset_eV": 4.46, "conduction_offset_eV": -1.55, "work_of_separation_J_per_m2": 1.44, "shortest_distance_across_A": 2.08, "interface_dipole_eV": 0.17, "alignment": "straddling (type I), with the lower conduction edge in Ca₃BiN and the higher valence edge in Ca₃BiN"}, "standard_errors": {}, "definitions": {"valence_offset_eV": "The film's valence edge less the substrate's.", "conduction_offset_eV": "The film's conduction edge less the substrate's.", "work_of_separation_J_per_m2": "The energy to part the interface into two relaxed slabs, with the film still strained.", "shortest_distance_across_A": "The shortest distance between an atom of the substrate and one of the film.", "interface_dipole_eV": "How far joining raises the film's levels against the substrate's, from where a common vacuum level puts them."}, "search": ["the learned potential PET-MAD, with D3's dispersion, relaxed 32 placings of 2 pairs of endings, and has a work of separation of 1.48 J/m² for this one", "Y₂Si₂O₇ ends, before relaxing and in one cell of its face, in Y, O₂ at 0.4 Å, Si₂O₃ at 1.7 Å", "Ca₃BiN(100) is made neutral by a partly filled outer plane, and ends, before relaxing and in 2 cells of its face, in Ca₂N, Ca₂Bi₂ at 2.4 Å"], "other_endings": ["in the same DFT with Ca₃BiN ending in CaBi, Ca₄N₂ at 2.4 Å, which ranks 0.83 J/m² behind: valence offset +4.12 eV, conduction offset −1.89 eV, dipole +1.36 eV and work of separation 0.80 J/m², with a bare ionisation energy of 3.51 eV for Ca₃BiN and Ca–O nearest across (its joined cell's furthest atom, of Ca, moved 1.73 Å; less sure, for a rearranged joined cell and the start of a reaction or of mixing)"], "bonding": "shortest distance across 2.08 Å (N–Y, the film's atom first); contacts within 1.17 times their covalent radii and 0.7 Å of both atoms' shortest: N–Y 1.0 per nm² at 2.08 Å, Ca–O 11.5 per nm² at 2.17–2.74 Å, Ca–Si 1.0 per nm² at 3.01 Å, Bi–Y 2.1 per nm² at 3.45–3.49 Å", "structure": {"cell_A": [[4.718, 0.0, 0.0], [0.522, 20.198, 0.0], [0.0, 0.0, 60.48]], "symbols": "Y O O Si Si O O O O O Y Y O O Si Si O O O O O Y Y O O Si Si O O O O O Y Y O O Si Si O O O O O Y Y O O Si Si O O O O O Y Y O O Si Si O O O O O Y Y O O Si Si O O O O O Y Y O O Si Si O O O O O Y Y O O Si Si O O O O O Y Y O O Si Si O O O O O Y Y O O Si Si O O O O O Y Y O O Si Si O O O O O Y Y O O Si Si O O O O O Y Y O O Si Si O O O O O Y Y O O Si Si O O O O O Y Ca Ca N Ca Bi Ca Bi Ca Ca N Ca Ca N Ca Bi Ca Bi Ca Ca N Ca Ca N Ca Bi Ca Bi Ca Ca N Ca Ca N Ca Bi Ca Bi Ca Ca N Ca Ca N Ca Bi Ca Bi Ca Ca N Ca Ca N Ca Bi Ca Bi Ca Ca N Ca Ca N Ca Bi Ca Bi Ca Ca N Ca Ca N Ca Bi Ca Bi Ca Ca N Ca Ca N Ca Bi Ca Bi Ca Ca N Ca Ca N Ca Bi Ca Bi Ca Ca N", "substrate_atoms": 165, "positions_from_the_learned_potential_A": [[4.02, 3.37, 7.04], [0.86, 1.82, 7.09], [2.45, 4.91, 7.09], [1.68, 5.27, 8.46], [1.64, 1.46, 8.46], [2.88, 20.2, 8.46], [0.42, 4.23, 8.61], [2.9, 2.5, 8.61], [2.61, 5.16, 9.81], [0.71, 1.57, 9.81], [4.02, 3.37, 10.34], [0.0, 0.0, 11.25], [4.74, 4.97, 11.7], [3.3, 1.76, 11.69], [2.37, 1.9, 13.02], [0.95, 4.84, 13.02], [1.66, 3.37, 13.02], [1.17, 0.81, 13.02], [2.14, 5.93, 13.02], [3.3, 1.78, 14.36], [4.74, 4.96, 14.36], [0.0, 0.0, 14.76], [4.02, 3.37, 15.77], [0.72, 1.59, 16.17], [2.6, 5.14, 16.17], [1.68, 5.26, 17.51], [1.64, 1.47, 17.51], [2.36, 0.0, 17.51], [0.48, 4.17, 17.51], [2.84, 2.56, 17.51], [2.6, 5.14, 18.85], [0.72, 1.59, 18.85], [4.02, 3.37, 19.25], [0.0, 0.0, 20.25], [4.74, 4.96, 20.65], [3.3, 1.78, 20.65], [2.37, 1.9, 21.99], [0.95, 4.84, 21.99], [1.66, 3.37, 21.99], [1.17, 0.81, 21.99], [2.14, 5.93, 21.99], [3.27, 1.75, 23.33], [4.72, 4.96, 23.32], [0.07, 0.03, 23.74], [3.87, 3.39, 24.66], [0.64, 1.83, 25.07], [2.47, 5.16, 25.06], [1.6, 5.25, 26.43], [1.52, 1.48, 26.38], [2.43, 20.14, 25.93], [0.36, 4.2, 26.45], [2.86, 2.38, 26.47], [2.59, 4.9, 27.66], [0.74, 1.5, 27.82], [4.01, 3.26, 28.1], [2.62, 10.1, 7.04], [4.18, 8.56, 7.09], [1.05, 11.65, 7.09], [5.0, 12.01, 8.46], [0.24, 8.19, 8.46], [0.96, 6.73, 8.46], [3.74, 10.96, 8.61], [1.5, 9.24, 8.61], [1.21, 11.9, 9.81], [4.03, 8.3, 9.81], [2.62, 10.1, 10.34], [3.32, 6.73, 11.25], [3.34, 11.7, 11.7], [1.9, 8.5, 11.69], [0.98, 8.63, 13.02], [4.26, 11.57, 13.02], [4.98, 10.1, 13.02], [4.49, 7.54, 13.02], [0.75, 12.66, 13.02], [1.9, 8.51, 14.36], [3.34, 11.69, 14.36], [3.32, 6.73, 14.76], [2.62, 10.1, 15.77], [4.04, 8.32, 16.17], [1.2, 11.88, 16.17], [4.99, 12.0, 17.51], [0.25, 8.2, 17.51], [0.96, 6.73, 17.51], [3.79, 10.91, 17.51], [1.45, 9.29, 17.51], [1.2, 11.88, 18.85], [4.04, 8.32, 18.85], [2.62, 10.1, 19.25], [3.32, 6.73, 20.25], [3.34, 11.69, 20.65], [1.9, 8.51, 20.65], [0.98, 8.63, 21.99], [4.26, 11.57, 21.99], [4.98, 10.1, 21.99], [4.49, 7.54, 21.99], [0.75, 12.66, 21.99], [1.89, 8.5, 23.34], [3.36, 11.68, 23.34], [3.32, 6.72, 23.71], [2.68, 10.07, 24.65], [4.09, 8.34, 25.14], [1.33, 11.74, 25.11], [0.38, 12.04, 26.38], [0.25, 8.22, 26.51], [0.99, 6.77, 26.48], [3.81, 11.05, 26.4], [1.47, 9.32, 26.6], [1.11, 12.0, 27.84], [3.99, 8.51, 27.8], [2.68, 10.4, 28.05], [1.22, 16.83, 7.04], [2.78, 15.29, 7.09], [4.37, 18.38, 7.09], [3.6, 18.74, 8.46], [3.56, 14.93, 8.46], [4.28, 13.46, 8.46], [2.34, 17.69, 8.61], [4.82, 15.97, 8.61], [4.53, 18.63, 9.81], [2.63, 15.04, 9.81], [1.22, 16.83, 10.34], [1.92, 13.47, 11.25], [1.94, 18.43, 11.7], [0.5, 15.23, 11.69], [4.3, 15.36, 13.02], [2.87, 18.3, 13.02], [3.58, 16.83, 13.02], [3.1, 14.27, 13.02], [4.07, 19.39, 13.02], [0.5, 15.24, 14.36], [1.94, 18.42, 14.36], [1.92, 13.46, 14.76], [1.22, 16.83, 15.77], [2.64, 15.05, 16.17], [4.52, 18.61, 16.17], [3.6, 18.73, 17.51], [3.57, 14.93, 17.51], [4.28, 13.46, 17.51], [2.4, 17.64, 17.51], [4.76, 16.02, 17.51], [4.52, 18.61, 18.85], [2.64, 15.05, 18.85], [1.22, 16.83, 19.25], [1.92, 13.46, 20.25], [1.94, 18.42, 20.65], [0.5, 15.24, 20.65], [4.3, 15.36, 21.99], [2.87, 18.3, 21.99], [3.58, 16.83, 21.99], [3.1, 14.27, 21.99], [4.07, 19.39, 21.99], [0.48, 15.26, 23.35], [1.94, 18.4, 23.34], [1.88, 13.48, 23.71], [1.18, 16.86, 24.83], [2.58, 15.04, 25.15], [4.55, 18.7, 25.2], [3.4, 18.88, 26.33], [3.65, 14.85, 26.33], [4.55, 13.52, 26.0], [2.4, 17.63, 26.48], [4.78, 15.98, 26.54], [3.88, 19.13, 27.85], [3.07, 14.67, 27.84], [1.0, 14.75, 28.57], [0.55, 3.59, 53.29], [2.88, 0.84, 53.44], [0.53, 1.48, 53.32], [0.51, 1.17, 51.01], [2.93, 4.04, 51.1], [0.94, 16.76, 50.88], [3.35, 19.06, 50.86], [0.59, 3.94, 48.62], [2.88, 1.44, 48.58], [0.52, 1.46, 48.52], [0.99, 19.14, 48.48], [3.29, 16.59, 48.53], [0.93, 16.59, 48.58], [0.53, 1.45, 46.12], [2.95, 3.97, 46.12], [0.92, 16.6, 46.12], [3.34, 19.12, 46.12], [0.59, 3.97, 43.68], [2.89, 1.45, 43.68], [0.53, 1.45, 43.68], [0.99, 19.12, 43.68], [3.28, 16.6, 43.68], [0.92, 16.6, 43.68], [0.53, 1.45, 41.23], [2.95, 3.97, 41.23], [0.92, 16.6, 41.23], [3.34, 19.12, 41.23], [0.59, 3.97, 38.79], [2.89, 1.45, 38.79], [0.53, 1.45, 38.79], [0.99, 19.12, 38.79], [3.28, 16.6, 38.79], [0.92, 16.6, 38.79], [0.53, 1.45, 36.35], [2.95, 3.97, 36.35], [0.92, 16.6, 36.35], [3.34, 19.12, 36.35], [0.6, 3.82, 34.02], [2.92, 1.33, 33.92], [0.56, 1.42, 33.97], [1.0, 19.08, 33.96], [3.3, 16.64, 33.86], [0.93, 16.63, 33.99], [0.6, 1.32, 31.6], [3.04, 3.56, 31.38], [1.0, 16.78, 31.44], [3.39, 19.18, 31.55], [1.27, 19.18, 28.5], [3.45, 16.96, 28.63], [1.08, 16.74, 29.18], [0.81, 13.69, 53.29], [3.14, 10.94, 53.44], [0.79, 11.58, 53.32], [0.77, 11.26, 51.01], [3.2, 14.14, 51.1], [0.68, 6.66, 50.88], [3.09, 8.96, 50.86], [0.85, 14.04, 48.62], [3.14, 11.54, 48.58], [0.78, 11.56, 48.52], [0.73, 9.04, 48.48], [3.02, 6.49, 48.53], [0.66, 6.49, 48.58], [0.79, 11.55, 46.12], [3.21, 14.07, 46.12], [0.66, 6.5, 46.12], [3.08, 9.02, 46.12], [0.86, 14.07, 43.68], [3.15, 11.55, 43.68], [0.79, 11.55, 43.68], [0.72, 9.02, 43.68], [3.02, 6.5, 43.68], [0.66, 6.5, 43.68], [0.79, 11.55, 41.23], [3.21, 14.07, 41.23], [0.66, 6.5, 41.23], [3.08, 9.02, 41.23], [0.86, 14.07, 38.79], [3.15, 11.55, 38.79], [0.79, 11.55, 38.79], [0.72, 9.02, 38.79], [3.02, 6.5, 38.79], [0.66, 6.5, 38.79], [0.79, 11.55, 36.35], [3.21, 14.07, 36.35], [0.66, 6.5, 36.35], [3.08, 9.02, 36.35], [0.85, 14.21, 33.91], [3.11, 11.7, 33.93], [0.75, 11.6, 33.88], [0.69, 9.07, 33.8], [3.02, 6.49, 33.9], [0.66, 6.46, 33.9], [0.7, 11.91, 31.56], [3.16, 14.19, 31.41], [0.67, 5.63, 31.56], [2.91, 9.59, 31.35], [0.49, 8.54, 29.75], [2.98, 6.47, 29.11], [0.6, 6.47, 29.62]], "relaxed_positions_A": [[4.02, 3.37, 7.04], [0.86, 1.82, 7.09], [2.45, 4.91, 7.09], [1.68, 5.27, 8.46], [1.64, 1.46, 8.46], [2.88, 20.2, 8.46], [0.42, 4.23, 8.61], [2.9, 2.5, 8.61], [2.61, 5.16, 9.81], [0.71, 1.57, 9.81], [4.02, 3.37, 10.34], [0.0, 0.0, 11.25], [4.74, 4.97, 11.7], [3.3, 1.76, 11.69], [2.37, 1.9, 13.02], [0.95, 4.84, 13.02], [1.66, 3.37, 13.02], [1.17, 0.81, 13.02], [2.14, 5.93, 13.02], [3.3, 1.78, 14.36], [4.74, 4.96, 14.36], [0.0, 0.0, 14.76], [4.02, 3.37, 15.77], [0.72, 1.59, 16.17], [2.6, 5.14, 16.17], [1.68, 5.26, 17.51], [1.64, 1.47, 17.51], [2.36, 0.0, 17.51], [0.48, 4.17, 17.51], [2.84, 2.56, 17.51], [2.6, 5.14, 18.85], [0.72, 1.59, 18.85], [4.02, 3.37, 19.25], [0.0, 0.0, 20.25], [4.74, 4.96, 20.65], [3.3, 1.78, 20.65], [2.37, 1.9, 21.99], [0.95, 4.84, 21.99], [1.66, 3.37, 21.99], [1.17, 0.81, 21.99], [2.14, 5.93, 21.99], [3.28, 1.75, 23.32], [4.71, 4.96, 23.31], [0.09, 0.04, 23.76], [3.86, 3.4, 24.67], [0.66, 1.86, 25.04], [2.46, 5.17, 25.04], [1.59, 5.27, 26.42], [1.53, 1.51, 26.38], [2.43, 20.16, 25.93], [0.34, 4.24, 26.43], [2.88, 2.4, 26.49], [2.58, 4.9, 27.65], [0.72, 1.53, 27.8], [4.05, 3.32, 28.13], [2.62, 10.1, 7.04], [4.18, 8.56, 7.09], [1.05, 11.65, 7.09], [5.0, 12.01, 8.46], [0.24, 8.19, 8.46], [0.96, 6.73, 8.46], [3.74, 10.96, 8.61], [1.5, 9.24, 8.61], [1.21, 11.9, 9.81], [4.03, 8.3, 9.81], [2.62, 10.1, 10.34], [3.32, 6.73, 11.25], [3.34, 11.7, 11.7], [1.9, 8.5, 11.69], [0.98, 8.63, 13.02], [4.26, 11.57, 13.02], [4.98, 10.1, 13.02], [4.49, 7.54, 13.02], [0.75, 12.66, 13.02], [1.9, 8.51, 14.36], [3.34, 11.69, 14.36], [3.32, 6.73, 14.76], [2.62, 10.1, 15.77], [4.04, 8.32, 16.17], [1.2, 11.88, 16.17], [4.99, 12.0, 17.51], [0.25, 8.2, 17.51], [0.96, 6.73, 17.51], [3.79, 10.91, 17.51], [1.45, 9.29, 17.51], [1.2, 11.88, 18.85], [4.04, 8.32, 18.85], [2.62, 10.1, 19.25], [3.32, 6.73, 20.25], [3.34, 11.69, 20.65], [1.9, 8.51, 20.65], [0.98, 8.63, 21.99], [4.26, 11.57, 21.99], [4.98, 10.1, 21.99], [4.49, 7.54, 21.99], [0.75, 12.66, 21.99], [1.9, 8.49, 23.33], [3.35, 11.69, 23.33], [3.33, 6.73, 23.72], [2.68, 10.06, 24.65], [4.11, 8.36, 25.14], [1.31, 11.72, 25.07], [0.36, 12.05, 26.33], [0.26, 8.25, 26.51], [1.01, 6.81, 26.48], [3.79, 11.08, 26.37], [1.48, 9.36, 26.62], [1.08, 12.02, 27.8], [3.99, 8.56, 27.79], [2.69, 10.47, 28.06], [1.22, 16.83, 7.04], [2.78, 15.29, 7.09], [4.37, 18.38, 7.09], [3.6, 18.74, 8.46], [3.56, 14.93, 8.46], [4.28, 13.46, 8.46], [2.34, 17.69, 8.61], [4.82, 15.97, 8.61], [4.53, 18.63, 9.81], [2.63, 15.04, 9.81], [1.22, 16.83, 10.34], [1.92, 13.47, 11.25], [1.94, 18.43, 11.7], [0.5, 15.23, 11.69], [4.3, 15.36, 13.02], [2.87, 18.3, 13.02], [3.58, 16.83, 13.02], [3.1, 14.27, 13.02], [4.07, 19.39, 13.02], [0.5, 15.24, 14.36], [1.94, 18.42, 14.36], [1.92, 13.46, 14.76], [1.22, 16.83, 15.77], [2.64, 15.05, 16.17], [4.52, 18.61, 16.17], [3.6, 18.73, 17.51], [3.57, 14.93, 17.51], [4.28, 13.46, 17.51], [2.4, 17.64, 17.51], [4.76, 16.02, 17.51], [4.52, 18.61, 18.85], [2.64, 15.05, 18.85], [1.22, 16.83, 19.25], [1.92, 13.46, 20.25], [1.94, 18.42, 20.65], [0.5, 15.24, 20.65], [4.3, 15.36, 21.99], [2.87, 18.3, 21.99], [3.58, 16.83, 21.99], [3.1, 14.27, 21.99], [4.07, 19.39, 21.99], [0.49, 15.25, 23.34], [1.94, 18.4, 23.33], [1.88, 13.48, 23.72], [1.17, 16.86, 24.84], [2.57, 15.04, 25.16], [4.52, 18.7, 25.17], [3.4, 18.88, 26.32], [3.66, 14.85, 26.32], [4.57, 13.54, 25.93], [2.37, 17.65, 26.49], [4.75, 16.0, 26.53], [3.91, 19.12, 27.83], [3.09, 14.63, 27.83], [1.01, 14.69, 28.63], [0.53, 3.55, 53.3], [2.86, 0.8, 53.46], [0.5, 1.44, 53.34], [0.49, 1.13, 51.03], [2.91, 4.01, 51.11], [0.92, 16.72, 50.9], [3.32, 19.02, 50.88], [0.57, 3.91, 48.63], [2.86, 1.41, 48.6], [0.5, 1.43, 48.53], [0.96, 19.1, 48.5], [3.26, 16.56, 48.55], [0.9, 16.55, 48.59], [0.5, 1.41, 46.14], [2.93, 3.94, 46.14], [0.9, 16.56, 46.14], [3.32, 19.09, 46.14], [0.57, 3.94, 43.69], [2.86, 1.41, 43.69], [0.5, 1.41, 43.69], [0.96, 19.09, 43.69], [3.26, 16.56, 43.69], [0.9, 16.56, 43.69], [0.5, 1.41, 41.25], [2.93, 3.94, 41.25], [0.9, 16.56, 41.25], [3.32, 19.09, 41.25], [0.57, 3.94, 38.81], [2.86, 1.41, 38.81], [0.5, 1.41, 38.81], [0.96, 19.09, 38.81], [3.26, 16.56, 38.81], [0.9, 16.56, 38.81], [0.5, 1.41, 36.36], [2.93, 3.94, 36.36], [0.9, 16.56, 36.36], [3.32, 19.09, 36.36], [0.57, 3.8, 34.04], [2.88, 1.3, 33.94], [0.53, 1.39, 33.97], [0.98, 19.05, 33.97], [3.28, 16.61, 33.86], [0.92, 16.59, 33.97], [0.55, 1.31, 31.62], [2.97, 3.58, 31.44], [0.98, 16.76, 31.44], [3.37, 19.16, 31.51], [1.29, 19.15, 28.51], [3.46, 16.93, 28.61], [1.08, 16.69, 29.19], [0.79, 13.65, 53.3], [3.12, 10.9, 53.46], [0.76, 11.54, 53.34], [0.75, 11.23, 51.03], [3.17, 14.11, 51.11], [0.66, 6.63, 50.9], [3.06, 8.93, 50.88], [0.83, 14.01, 48.63], [3.12, 11.5, 48.6], [0.76, 11.52, 48.53], [0.7, 9.0, 48.5], [3.0, 6.46, 48.55], [0.64, 6.45, 48.59], [0.77, 11.51, 46.14], [3.19, 14.04, 46.14], [0.64, 6.46, 46.14], [3.06, 8.99, 46.14], [0.83, 14.04, 43.69], [3.12, 11.51, 43.69], [0.77, 11.51, 43.69], [0.7, 8.99, 43.69], [2.99, 6.46, 43.69], [0.64, 6.46, 43.69], [0.77, 11.51, 41.25], [3.19, 14.04, 41.25], [0.64, 6.46, 41.25], [3.06, 8.99, 41.25], [0.83, 14.04, 38.81], [3.12, 11.51, 38.81], [0.77, 11.51, 38.81], [0.7, 8.99, 38.81], [2.99, 6.46, 38.81], [0.64, 6.46, 38.81], [0.77, 11.51, 36.36], [3.19, 14.04, 36.36], [0.64, 6.46, 36.36], [3.06, 8.99, 36.36], [0.84, 14.17, 33.92], [3.1, 11.64, 33.95], [0.74, 11.57, 33.9], [0.66, 9.01, 33.82], [2.98, 6.44, 33.91], [0.62, 6.44, 33.9], [0.7, 11.82, 31.59], [3.18, 14.13, 31.4], [0.61, 5.64, 31.56], [2.9, 9.49, 31.36], [0.48, 8.48, 29.71], [2.92, 6.47, 29.1], [0.53, 6.41, 29.56]], "largest_force_eV_per_A": 0.051}, "notes_on_the_results": {"warnings": ["Ca₃BiN's bare levels, and so the dipole, are those of its partly filled plane, and may be far from a real surface's. So may the line-up, where the crystals hardly bond.", "The joined cell has rearranged, moving an atom of Y in Y₂Si₂O₇ by 2.2 Å, and another search could end elsewhere.", "The comparison with measurements had no search of the whole zone, and took every spin–orbit shift from r²SCAN, so it doesn't test how the edges of Ca₃BiN are found here."]}, "run_times": ["structure search with the learned potential PET-MAD and D3 (265 atoms): 817 s on 16 vCPUs (AMD EPYC).", "r²SCAN+rVV10 potentials and edges of a bulk crystal in our DFT code, 2 runs (5 to 11 atoms): 5 to 6 s each on 16 vCPUs (AMD EPYC).", "HSE06 band edges of a bulk crystal in our DFT code, 2 runs (5 to 11 atoms): 7 to 8 s each on 16 vCPUs (AMD EPYC).", "r²SCAN+rVV10 relaxation of a slab in our DFT code, 2 runs (265 atoms): 812 to 1,712 s each on 60 vCPUs (Intel Xeon).", "r²SCAN+rVV10 single point of a slab in our DFT code, 2 runs (265 atoms): 511 to 642 s each on 60 vCPUs (Intel Xeon).", "r²SCAN+rVV10 relaxation of a slab in our DFT code, 3 runs (100 to 165 atoms): 296 to 347 s each on 16 vCPUs (Intel Xeon).", "r²SCAN+rVV10 single point of a slab in our DFT code, 3 runs (100 to 165 atoms): 227 to 354 s each on 16 vCPUs (Intel Xeon).", "HSE06 band edges of Y₂Si₂O₇, at listed points and over the zone, in our DFT code (11 atoms): 20 s on 16 vCPUs (Intel Xeon).", "HSE06 band edges of Ca₃BiN, at listed points and over the zone, in our DFT code (5 atoms): 8 s on 16 vCPUs (AMD EPYC).", "HSE06 band edges of Ca₃BiN over the zone, without and with spin–orbit coupling, each started from r²SCAN, in our DFT code (5 atoms): 58 s on 16 vCPUs (Intel Xeon)."]}